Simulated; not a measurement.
{"material": "amorphous Si₅₇Sc₂₉Y₈Al₆ oxide", "family": "silicate, aluminate and oxynitride glasses", "design": {"Al": 6, "Mg": 0, "Sr": 0, "La": 0, "Y": 8, "Sc": 29, "Ta": 0, "Ti": 0, "nitrogen": 0}, "nominal_atomic_percent": {"Si": 20.47, "Sc": 10.41, "Y": 2.87, "Al": 2.15, "O": 64.09}, "method": "One small cell of this glass, which a learned potential quenched from the melt. r²SCAN in the DFT code relaxed the atoms without spin, in a cell whose volume the potential had set, and HSE06 was run on the result. A gap lies between a cell's highest filled and lowest empty levels at Γ, so tail and defect states count. The formation energy is from the elements' crystals and O₂ and N₂ molecules, with no correction. The quench is many orders of magnitude faster than any real melt's, and the glass has no hydrogen or pores, so a deposited film may be denser or lighter. This composition may crystallise or unmix when it is really melted.", "check_against_measurements": "None of these values has been checked against measurements.", "atoms_in_the_cell": {"Al": 1, "O": 52, "Sc": 9, "Si": 17, "Y": 2}, "shows_crystalline_order": false, "formation_energy_ev_per_atom": -3.211, "r2scan_gap_ev": 4.78, "hse06_gap_ev": 5.981, "relaxation": {"converged": true, "steps": 8, "energy_change_ev": -0.101, "largest_force_left_ev_per_angstrom": 0.036}, "structure_from_the_learned_potential": {"cubic_cell_side_angstrom": 10.338, "positions_angstrom": {"Al": [[5.064, 4.673, 8.096]], "O": [[5.148, 0.217, 8.022], [0.704, 1.957, 9.489], [7.689, 9.13, 3.177], [0.925, 8.567, 6.807], [5.244, 2.652, 1.456], [8.378, 7.88, 0.345], [1.699, 9.88, 2.237], [1.628, 4.502, 3.061], [5.442, 0.151, 2.739], [8.619, 2.397, 6.014], [3.462, 6.654, 0.017], [1.097, 5.91, 5.309], [3.821, 1.566, 6.229], [3.593, 5.715, 4.388], [8.434, 7.237, 6.308], [9.919, 0.415, 3.482], [7.104, 4.355, 1.945], [8.601, 9.659, 5.544], [6.052, 8.389, 1.307], [9.521, 5.396, 1.782], [2.354, 3.62, 5.52], [7.554, 1.294, 4.002], [6.559, 0.856, 0.382], [9.29, 0.14, 10.192], [4.127, 2.688, 3.836], [8.48, 2.249, 8.646], [2.785, 7.588, 2.745], [1.79, 9.452, 9.113], [1.948, 1.223, 4.357], [7.948, 4.531, 7.343], [5.684, 8.237, 9.076], [3.062, 1.796, 8.696], [0.098, 3.642, 7.46], [5.361, 2.894, 8.086], [5.501, 5.68, 6.781], [9.096, 2.82, 0.674], [3.621, 8.46, 7.348], [3.274, 4.857, 8.366], [0.59, 7.817, 1.08], [1.217, 1.912, 1.812], [1.497, 4.676, 10.093], [8.113, 6.15, 3.727], [1.606, 6.951, 8.586], [5.885, 5.038, 9.634], [0.225, 8.054, 3.527], [4.862, 5.884, 2.198], [8.256, 9.103, 8.177], [3.908, 0.49, 0.653], [6.214, 8.739, 6.51], [6.724, 3.806, 4.639], [5.185, 7.966, 3.758], [9.032, 3.525, 3.61]], "Sc": [[9.065, 7.383, 2.121], [0.59, 3.872, 1.484], [2.143, 0.713, 0.008], [10.331, 7.45, 5.462], [5.372, 6.725, 0.267], [1.751, 3.346, 8.357], [7.138, 5.584, 5.882], [5.299, 3.984, 2.994], [7.179, 9.387, 10.033]], "Si": [[2.1, 4.936, 4.53], [2.104, 8.402, 7.89], [5.229, 1.023, 1.354], [8.479, 10.308, 4.056], [2.469, 5.831, 9.45], [4.093, 6.814, 3.286], [3.089, 2.253, 4.952], [9.488, 1.715, 9.887], [8.899, 3.258, 7.368], [1.395, 8.281, 2.383], [6.037, 8.986, 2.796], [8.381, 4.816, 2.806], [4.386, 1.629, 7.756], [5.135, 8.945, 7.729], [7.962, 2.746, 4.596], [7.839, 8.719, 6.672], [1.091, 0.858, 3.029]], "Y": [[6.893, 3.203, 0.001], [10.065, 8.49, 9.444]]}}, "structure_relaxed_by_dft": {"cubic_cell_side_angstrom": 10.338, "positions_angstrom": {"Al": [[5.061, 4.665, 8.077]], "O": [[5.118, 0.217, 8.033], [0.714, 2.013, 9.53], [7.673, 9.147, 3.189], [0.958, 8.584, 6.817], [5.232, 2.634, 1.448], [8.405, 7.88, 0.348], [1.704, 9.868, 2.274], [1.635, 4.503, 3.051], [5.43, 0.146, 2.739], [8.604, 2.387, 6.008], [3.471, 6.679, 10.326], [1.095, 5.902, 5.305], [3.784, 1.561, 6.233], [3.607, 5.697, 4.384], [8.453, 7.262, 6.284], [9.903, 0.42, 3.471], [7.09, 4.338, 1.939], [8.584, 9.704, 5.551], [6.069, 8.381, 1.309], [9.517, 5.368, 1.769], [2.348, 3.62, 5.518], [7.54, 1.327, 3.973], [6.555, 0.834, 0.375], [9.331, 0.144, 10.191], [4.106, 2.683, 3.839], [8.506, 2.247, 8.656], [2.777, 7.552, 2.741], [1.81, 9.453, 9.122], [1.914, 1.243, 4.358], [7.934, 4.516, 7.357], [5.719, 8.241, 9.081], [3.055, 1.807, 8.704], [0.093, 3.644, 7.427], [5.344, 2.89, 8.061], [5.506, 5.685, 6.766], [9.081, 2.806, 0.701], [3.649, 8.422, 7.375], [3.265, 4.857, 8.349], [0.592, 7.806, 1.091], [1.216, 1.904, 1.81], [1.494, 4.7, 10.092], [8.084, 6.158, 3.679], [1.601, 6.956, 8.591], [5.86, 5.042, 9.625], [0.23, 8.027, 3.537], [4.871, 5.881, 2.198], [8.27, 9.115, 8.175], [3.911, 0.45, 0.66], [6.225, 8.747, 6.524], [6.704, 3.826, 4.649], [5.174, 7.967, 3.752], [9.024, 3.558, 3.633]], "Sc": [[9.091, 7.364, 2.125], [0.607, 3.874, 1.484], [2.174, 0.732, 10.314], [0.031, 7.453, 5.476], [5.369, 6.706, 0.27], [1.718, 3.355, 8.355], [7.147, 5.587, 5.894], [5.287, 3.959, 2.999], [7.205, 9.37, 10.038]], "Si": [[2.11, 4.93, 4.531], [2.129, 8.402, 7.907], [5.231, 1.005, 1.346], [8.458, 10.338, 4.058], [2.486, 5.832, 9.435], [4.095, 6.8, 3.283], [3.07, 2.251, 4.948], [9.504, 1.728, 9.905], [8.892, 3.243, 7.364], [1.397, 8.277, 2.403], [6.028, 8.986, 2.792], [8.367, 4.817, 2.796], [4.366, 1.631, 7.752], [5.147, 8.949, 7.745], [7.942, 2.769, 4.597], [7.85, 8.733, 6.67], [1.084, 0.855, 3.027]], "Y": [[6.896, 3.2, 0.005], [10.074, 8.487, 9.441]]}}, "run_times": ["a learned potential's quench at 7 K/ps in LAMMPS, 4 melts to a run, 4 runs (401 atoms): 2,955 to 3,486 s each on 4 vCPUs (AMD EPYC, Intel Xeon).", "a learned potential's quench of 6 small cells in LAMMPS (78 atoms): 188 s on 4 vCPUs (AMD EPYC).", "r²SCAN relaxation, 6 runs (78 to 81 atoms): 31 to 139 s each on 16 vCPUs (AMD EPYC, Intel Xeon).", "r²SCAN single point, 6 runs (78 to 81 atoms): 6 to 13 s each on 16 vCPUs (AMD EPYC, Intel Xeon).", "HSE06 single point, 6 runs (78 to 81 atoms): 13 to 26 s each on 16 vCPUs (AMD EPYC, Intel Xeon)."]}